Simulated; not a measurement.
{"film": "amorphous In–Ga–Zn oxide (In:Ga:Zn = 3:2:1)", "defect": "an added N₂ molecule", "series": "N₂ molecules in amorphous In–Ga–Zn oxide (In:Ga:Zn = 3:2:1), from site to site", "method": "Plane-wave PAW DFT in our DFT code, at the one k-point (¼, ¼, ¼) and at the film's own fixed lattice. r²SCAN found the structures, with the middle of a smooth cutoff at 330 eV in the searches and then at 540 eV. HSE06, DD-PBE0 and HISS are single points at those structures, at 510 eV. DD-PBE0 has 1/ε∞ = 0.267 of exact exchange, by the film's calculated ε∞, and HISS is a double range-separated hybrid. An even number of electrons was relaxed without spin, and then tested for a lower magnetic state in r²SCAN, but not in the hybrids. \"HSE06, relaxed\" is no single point, but has each structure converged again in HSE06. At each charge DFT relaxed starting structures about the site. Where a first round of those gave a form of the wanted sort, with an even number of electrons, a learned potential proposed more. The lowest form of that sort was taken, which needn't be the lowest in the cell. Where hops were searched, it then settled, step by step, into any lower minimum that it reaches with its charge kept, either over less than 0.2 eV or, if that minimum is no hop away, by a way no higher than its lowest hop. The film wasn't annealed about it. Only whole, neutral N₂ was searched. The first starts lay within about 3.5 Å of the chosen O, and were followed wherever they relaxed to. No dispersion correction was added, which would lower a molecule's energy in the film. Its turning and rattling are treated as harmonic vibrations, which is crude in a wide void. A formation energy counts from the free molecule at rest. The edges are from a 2×2×2 mesh through Γ. Electrons that spread over more than a quarter of the atoms are the band's, and give no value. Atoms' charges and spins, lengths and harmonic wavenumbers are r²SCAN's, the last with all but the defect's own atoms held. A free energy adds the ideal gases, those atoms' modes and an O₂'s spin states, less the chosen O's three modes for each O of the film that those atoms include or replace, and no other change in the film's vibrations or edges. To see whether the glass itself had relaxed, each of r²SCAN's forms was undone and relaxed, which can miss a gain. A form one hop away wasn't, and may include one. It's the end of a hop that was recorded, and others may end lower. In, Ga and Zn count as bonded to O, F or N within 2.65, 2.35 and 2.5 Å, and to Cl within 0.35 more. Two anions are bonded within 2.1 Å, or 2.3 with Cl. A metal's count of O leaves out an added O₂. Its bond to O is broken or made if it passes that length by 0.15 Å on both sides. Coordinates are in Å from the middle of the defect's anions, or from the O that has most of a lone hole, as are a form's distances to the chosen site and to other forms. The film's change leaves out any atom that is added or taken out, with its bonds.", "film's_making": "The film is modelled by 8 cubic, periodic and stoichiometric cells of 174 atoms, with no surface and no hydrogen of their own. A learned potential cooled each from a melt, at 10 K/ps from 1,900 to 700 K, at no pressure. r²SCAN relaxed the cells to zero pressure, though a cube keeps a shear stress of about 1 GPa, and aged them: it put a vacancy (neutral, and +2) or a proton at each O, or a hydride beside each metal atom, relaxed, undid that and relaxed again, and kept any form that was over 0.04 eV lower with no O–O or metal–metal bond. A wider search can still find lower ones. A sputtered or ALD film isn't made so, and its structure may differ.", "known_errors": "At 30 sites of ten such defects in three compositions, r²SCAN's search was repeated with up to twice the starts and other random shakes. Of their 55 forms, 51 kept their energy within 0.05 eV. The other four differed by 0.3 to 0.5 eV (20 to 35% of r²SCAN's mean gap), two each way, so a search can miss a lower form. In cells four times as large, relaxed again in r²SCAN at the lower cutoff and with no new search, 55 formation energies moved by 0.13 eV, and 39 levels by 0.12 (root mean squares; both about 9% of that gap). Those of charged added O, of two holes and of two trapped electrons moved by up to 0.5. At the same structures, 16 r²SCAN levels differed in VASP by 0.04 eV, and 47 formation energies by 0.08 (root mean squares; 3 and 6% of that gap).", "lab_check": "No energy or level of this defect in an amorphous film was compared with a measurement, so those and their trends with composition are unchecked.", "cell": {"atoms": "In36 Ga24 Zn12 O102", "side_Å": 13.08, "film's_density_g/cm³": 6.15}, "site": "cell 8, site 127, an O that was chosen beside its cell's widest void", "cell's_gap_eV": {"r²SCAN": 1.42, "HSE06": 2.54, "DD-PBE0": 3.39, "HISS": 3.45, "HSE06, relaxed": 2.6}, "charges": [{"charge": "0", "starting_structures": "27", "it_is": "an N₂ molecule", "bonds": ["N–N at 1.096 Å"], "its_anions": [{"atom": "N", "its_metals_(and_how_many_O_each_has)": "none", "Bader_charge_e": -0.05}, {"atom": "N", "its_metals_(and_how_many_O_each_has)": "none", "Bader_charge_e": -0.03}], "from_the_chosen_site_Å": 1.06, "film's_change": {"furthest_move": "O by 2.10 Å", "move_over_0.5_Å": "7 O, 4 In and 2 Ga", "bonds_broken": "7 In–O and 1 Ga–O", "bonds_made": "6 In–O, 2 Ga–O and 1 Zn–O"}, "atoms_within_3.5_Å_xyz": "N 0.14 0.41 -0.34; N -0.14 -0.41 0.34; O 2.26 -1.90 0.16; In -2.02 1.55 1.51; O 2.55 1.55 -0.13; O 1.59 -0.77 -2.44; In -2.70 0.49 -1.47; O -1.93 2.39 -0.59; O -1.96 -1.40 -2.14; Ga 1.19 -2.67 1.44; O 0.72 -1.52 2.82; O -0.32 2.11 2.53; O -1.20 1.05 -2.98; O -3.37 0.30 0.48; In -0.35 2.73 -2.02; In -0.24 -0.96 -3.34", "its_own_atoms'_wavenumbers_cm⁻¹": [2368, 252, 180, 151, 141, 94], "formation_energy_eV": {"r²SCAN": 1.23, "HSE06": 1.63, "DD-PBE0": 1.61, "HISS": 1.58, "HSE06, relaxed": 1.61}, "to_add_for_a_free_energy_eV": {"against": "1 bar of N₂"}}], "notes": ["At charge 0, this is the form into which it settled while its hops were searched, 0.20 eV under the first search's lowest in r²SCAN.", "At charge 0, the film doesn't go back once the defect is undone, but in r²SCAN stays 0.39 eV over where it began."], "note_on_the_runs": "A run of rough relaxations has up to four, with the time of all and the steps of the longest.", "run_times": ["rough r²SCAN relaxations of a search, in our DFT code, 10 runs (174 to 176 atoms): 83 to 1,219 s each on 4 vCPUs (AMD EPYC, AMD EPYC 9755, Intel Xeon).", "relaxations with a learned potential, and not DFT (176 atoms): 8 s on one shared H100.", "r²SCAN relaxation and single point, in our DFT code, 4 runs (174 to 176 atoms): 249 to 535 s each on 8 vCPUs (AMD EPYC 9755, Intel Xeon).", "single points in HSE06, DD-PBE0, HISS, with the search for lower states, in our DFT code, 3 runs (174 to 176 atoms): 42 to 51 s each on one H100.", "HSE06 relaxation and single point, in our DFT code, 3 runs (174 to 176 atoms): 24 to 26 s each on one H100.", "r²SCAN force constants by finite differences, in our DFT code, 3 runs (174 to 176 atoms): 221 to 601 s each on 8 vCPUs (AMD EPYC, AMD EPYC 9755).", "the molecule N₂ in each method, with its modes, in our DFT code (2 atoms): 489 s on 8 vCPUs (Intel Xeon).", "single points in r²SCAN, HSE06, DD-PBE0, HISS, with the search for lower states, in our DFT code (174 atoms): 135 s on one H100.", "single points in HSE06, with the search for lower states, in our DFT code (174 atoms): 41 s on one H100."]}